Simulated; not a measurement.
{"material": "P2₁/c TaON(100) on I4/mmm Ba₂ZrS₄(001)", "family": "junctions of semiconductors and insulators", "design": {"substrate": "Ba2ZrS4", "film": "TaON", "fit": 1}, "method": "One abrupt interface between two stoichiometric slabs in vacuum, at 0 K, with the film strained to the substrate. Each crystal was relaxed beforehand in r²SCAN+rVV10 in VASP. The learned potential PET-MAD ranked its faces and endings, and with D3 chose the arrangement, and but for a ferromagnet set the film's thinning and inner displacements and each slab's far face, which DFT holds as they are. r²SCAN+rVV10 in our DFT code (PAW, 480 eV, dipole correction) relaxed up to 6 Å on each side of the interface, and the same atoms of each slab alone, for up to three pairs of endings. The values are those of the pair with the highest work of separation less what its two cuts cost in the potential. Band edges are those of the unstrained bulk crystals in HSE06, plus any spin–orbit shift from r²SCAN in VASP, lined up by the atoms' potentials in each slab's middle, and followed to the interface along any field there.", "check_against_measurements": {"summary": "The valence offsets were compared with published measurements on 103 pairs, whatever face was measured, and the conduction offsets on 40, many of them derived from measured gaps. They were 0.91 and 0.93 eV off (root mean square). Half of the valence offsets were within 0.38 eV, but 19 missed by over 1 eV, and the worst by 3.9 eV. Sorted afterwards, those with a face that is said to be made neutral by a partly filled plane, or with a warning of a field, did no better than predicting no change, and those with a gap of over 6 eV were about 1.2 eV off. The work and the dipole are unchecked. About a fifth of the library was added after this comparison: most of its magnets, ordered alloys and semimetals, every crystal of over 24 atoms, and those with Pr, Nd or a noble gas.", "properties": {"valence offset": {"bar": "missed, with a mean error in a change of 0.92 eV, against a bar of 0.35 and 1.76 for predicting no change", "least_change_taken_as_resolved": "0.95 eV"}, "conduction offset": {"bar": "missed, with a mean error in a change of 0.70 eV, against a bar of 0.35 and 1.42 for predicting no change", "least_change_taken_as_resolved": "0.95 eV"}}}, "known_limit": "Our DFT code often warns that a k-mesh, which is shifted off Γ, lacks the crystal's symmetry. For 107 bulk crystals with that warning, the HSE06 gaps were within 0.1 eV of VASP's. Its effect on the slabs is untested.", "warnings": ["Nothing tests whether the two crystals would react, or whether this interface could be grown. Other faces, endings or oxygen contents can give very different values."], "substrate": {"formula": "Ba2ZrS4", "space_group": "I4/mmm", "lattice_lengths_A": [4.958, 4.958, 15.764], "face": "(001)", "cells_in_the_ending": 1, "outer_planes_before_relaxing": "S, Ba at 0.3 Å, ZrS₂ at 2.6 Å", "hse06_gap_eV": 1.36, "spin_orbit_coupling_included": true, "bare_ionisation_energy_eV": 4.93, "bare_electron_affinity_eV": 3.57}, "film": {"formula": "TaON", "space_group": "P2_1/c", "lattice_lengths_A": [4.957, 5.031, 5.174], "face": "(100)", "cells_in_the_ending": 1, "outer_planes_before_relaxing": "O₂, Ta₂ at 1.1 Å, N₂ at 1.9 Å, N₂ at 2.4 Å", "hse06_gap_eV": 3.08, "spin_orbit_coupling_included": true, "bare_ionisation_energy_eV": 7.72, "bare_electron_affinity_eV": 4.64}, "fit": "1 cell of TaON(100) on 1 of Ba₂ZrS₄(001), with [001] along [010], in 24.6 Å² and 69 atoms; the film is strained by −1.5% and −4.2% in the plane and +1.9% along its normal", "values": {"valence_offset_eV": -1.37, "conduction_offset_eV": 0.34, "work_of_separation_J_per_m2": 1.06, "shortest_distance_across_A": 2.56, "interface_dipole_eV": 1.41, "alignment": "straddling (type I), with the lower conduction edge in Ba₂ZrS₄ and the higher valence edge in Ba₂ZrS₄"}, "standard_errors": {}, "definitions": {"valence_offset_eV": "The film's valence edge less the substrate's.", "conduction_offset_eV": "The film's conduction edge less the substrate's.", "work_of_separation_J_per_m2": "The energy to part the interface into two relaxed slabs, with the film still strained.", "shortest_distance_across_A": "The shortest distance between an atom of the substrate and one of the film.", "interface_dipole_eV": "How far joining raises the film's levels against the substrate's, from where a common vacuum level puts them."}, "search": ["the learned potential PET-MAD, with D3's dispersion, relaxed 32 placings, and has a work of separation of 1.08 J/m² for this one", "Ba₂ZrS₄ ends, before relaxing and in one cell of its face, in S, Ba at 0.3 Å, ZrS₂ at 2.6 Å", "TaON ends, before relaxing and in one cell of its face, in O₂, Ta₂ at 1.1 Å, N₂ at 1.9 Å, N₂ at 2.4 Å"], "other_endings": [], "bonding": "shortest distance across 2.56 Å (O–Ba, the film's atom first); contacts within 1.17 times their covalent radii and 0.7 Å of both atoms' shortest: O–Ba 8.1 per nm² at 2.56–2.61 Å, Ta–S 4.1 per nm² at 3.06 Å", "structure": {"cell_A": [[4.958, 0.0, 0.0], [0.0, 4.958, 0.0], [0.0, 0.0, 56.0]], "symbols": "S Ba Zr S S Ba S S Ba Zr S S Ba S S Ba Zr S S Ba S O O Ta Ta N N N N Ta Ta O O O O Ta Ta N N N N Ta Ta O O O O Ta Ta N N N N Ta Ta O O O O Ta Ta N N N N Ta Ta O O", "substrate_atoms": 21, "positions_from_the_learned_potential_A": [[4.95, 4.95, 7.03], [2.49, 2.48, 7.46], [0.0, 4.96, 9.57], [2.48, 4.96, 9.6], [0.01, 2.48, 9.6], [2.48, 2.48, 11.84], [0.0, 0.0, 12.18], [2.48, 2.48, 14.91], [0.0, 0.0, 15.25], [2.48, 2.48, 17.48], [4.96, 2.48, 17.48], [2.48, 4.96, 17.48], [4.96, 4.96, 19.72], [2.48, 2.48, 20.06], [4.96, 4.96, 22.79], [2.48, 2.48, 23.13], [4.96, 0.01, 25.46], [2.48, 0.04, 25.31], [4.96, 2.48, 25.27], [2.47, 2.58, 27.41], [0.0, 4.87, 27.96], [3.96, 0.17, 48.97], [1.48, 4.82, 48.97], [2.6, 0.92, 47.81], [0.12, 4.07, 47.81], [3.86, 2.51, 47.18], [1.38, 2.48, 47.18], [3.78, 4.94, 46.45], [1.31, 0.05, 46.45], [0.09, 1.52, 45.8], [2.57, 3.47, 45.8], [3.38, 2.08, 44.67], [0.9, 2.91, 44.67], [0.14, 0.46, 43.99], [2.62, 4.54, 43.99], [3.4, 1.03, 42.88], [0.93, 3.96, 42.88], [4.69, 2.52, 42.12], [2.21, 2.47, 42.12], [4.59, 4.95, 41.57], [2.11, 0.04, 41.57], [0.91, 1.47, 40.8], [3.39, 3.51, 40.81], [4.18, 2.07, 39.68], [1.7, 2.91, 39.68], [0.92, 0.43, 39.03], [3.4, 4.56, 39.03], [4.19, 1.03, 37.9], [1.71, 3.96, 37.9], [0.52, 2.52, 37.14], [2.99, 2.47, 37.14], [0.42, 4.95, 36.59], [2.9, 0.04, 36.59], [1.7, 1.47, 35.82], [4.18, 3.51, 35.83], [4.96, 2.05, 34.71], [2.48, 2.94, 34.71], [1.74, 0.46, 34.02], [4.21, 4.55, 34.03], [0.05, 0.99, 32.91], [2.53, 3.99, 32.92], [1.3, 2.54, 32.23], [3.8, 2.47, 32.23], [1.25, 0.01, 31.53], [3.73, 0.01, 31.54], [2.52, 1.55, 30.95], [0.05, 3.43, 30.83], [1.24, 2.39, 29.71], [3.7, 2.47, 29.71]], "relaxed_positions_A": [[4.95, 4.95, 7.03], [2.49, 2.48, 7.46], [0.0, 4.96, 9.57], [2.48, 4.96, 9.6], [0.01, 2.48, 9.6], [2.48, 2.48, 11.84], [0.0, 0.0, 12.18], [2.48, 2.48, 14.91], [0.0, 0.0, 15.25], [2.48, 2.48, 17.48], [4.96, 2.48, 17.48], [2.48, 4.96, 17.48], [4.96, 4.96, 19.72], [2.48, 2.48, 20.06], [4.96, 4.96, 22.79], [2.48, 2.48, 23.13], [4.95, 0.01, 25.4], [2.47, 0.06, 25.34], [4.94, 2.49, 25.29], [2.44, 2.6, 27.41], [0.02, 4.85, 28.01], [3.99, 0.2, 48.92], [1.51, 4.86, 48.92], [2.63, 0.96, 47.76], [0.15, 4.11, 47.76], [3.89, 2.55, 47.13], [1.41, 2.52, 47.13], [3.82, 4.98, 46.4], [1.34, 0.08, 46.4], [0.13, 1.56, 45.75], [2.61, 3.5, 45.75], [3.41, 2.11, 44.62], [0.93, 2.95, 44.62], [0.17, 0.49, 43.94], [2.65, 4.57, 43.94], [3.43, 1.07, 42.83], [0.96, 3.99, 42.83], [4.72, 2.55, 42.07], [2.24, 2.51, 42.07], [4.62, 4.99, 41.52], [2.14, 0.08, 41.52], [0.95, 1.51, 40.75], [3.42, 3.54, 40.76], [4.21, 2.11, 39.63], [1.74, 2.95, 39.63], [0.95, 0.47, 38.98], [3.43, 4.6, 38.98], [4.22, 1.07, 37.85], [1.75, 3.99, 37.85], [0.55, 2.55, 37.09], [3.03, 2.51, 37.09], [0.45, 4.99, 36.54], [2.93, 0.08, 36.54], [1.73, 1.51, 35.77], [4.21, 3.54, 35.77], [4.98, 2.08, 34.66], [2.5, 2.98, 34.66], [1.78, 0.5, 33.98], [4.26, 4.58, 33.99], [0.08, 1.04, 32.86], [2.56, 4.01, 32.87], [1.32, 2.58, 32.18], [3.84, 2.53, 32.18], [1.3, 0.03, 31.49], [3.78, 0.07, 31.51], [2.56, 1.59, 30.92], [0.09, 3.47, 30.74], [1.19, 2.31, 29.68], [3.64, 2.58, 29.67]], "largest_force_eV_per_A": 0.067}, "notes_on_the_results": {"warnings": ["In the slab of TaON, the elements' potentials have shifted from the bulk's by amounts that differ by 0.27 eV, and their mean places its edges."]}, "run_times": ["structure search with the learned potential PET-MAD and D3 (69 atoms): 166 s on 16 vCPUs (AMD EPYC).", "r²SCAN+rVV10 potentials and edges of a bulk crystal in our DFT code, 2 runs (7 to 12 atoms): 6 to 7 s each on 16 vCPUs (AMD EPYC).", "HSE06 band edges of a bulk crystal in our DFT code, 2 runs (7 to 12 atoms): 8 to 10 s each on 16 vCPUs (AMD EPYC).", "r²SCAN+rVV10 relaxation of a slab in our DFT code, 3 runs (21 to 69 atoms): 34 to 251 s each on 16 vCPUs (Intel Xeon).", "r²SCAN+rVV10 single point of a slab in our DFT code, 3 runs (21 to 69 atoms): 6 to 55 s each on 16 vCPUs (AMD EPYC, Intel Xeon)."]}